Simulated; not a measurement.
{"material": "Pm-3m FeNi₃(110) on Cmcm CaPtO₃(110)", "family": "metals on semiconductors and insulators", "design": {"substrate": "CaPtO3", "film": "FeNi3", "fit": 1}, "method": "One abrupt interface between two stoichiometric slabs in vacuum, at 0 K, with the film strained to the substrate. Indices are on the axes of each space group's standard setting. Each crystal was relaxed beforehand in r²SCAN+rVV10 in VASP. The learned potential PET-MAD ranked its faces and endings, and with D3 chose the arrangement, and but for magnetic metals and some other magnets set the film's thinning and inner displacements and each slab's far face, which DFT holds as they are. r²SCAN+rVV10 in our DFT code (PAW, 480 eV, dipole correction) relaxed up to 6 Å on each side of the interface, and the same atoms of each slab alone, for up to three pairs of endings. The values are those of the pair with the highest work of separation less the cost of its two cuts, which is the potential's less what the bare slabs gain in DFT. Band edges are those of the unstrained bulk crystals in HSE06, plus any spin–orbit shift from r²SCAN in VASP, lined up by the atoms' potentials in each slab's middle, and followed to the interface along any field there.", "check_against_measurements": {"summary": "The barriers were compared with published measurements on 249 pairs, whatever face was measured and with a pair's two barriers related by its measured gap, and were 0.45 eV off for electrons and 0.53 for holes (root mean square), with the largest misses on wide gaps. Their differences between two substrates under one metal beat predicting none, though for electrons only narrowly without the gaps of over 5 eV, but those between two metals on one substrate didn't: they were 0.44 eV off against 0.38, though 70% of those measured at 0.2 eV or more had the right sign. The works were compared with those of 62 pairs, mostly from liquid drops on ceramics or glass and then raised by 28% (the median by which the solid metals' calculated surface energies exceed their liquids' measured surface tensions), and were 0.76 J/m² too high on average, most of all on nitrides, SiC and diamond, and their differences were worse than predicting none (1.04 against 0.54 J/m²). The dipole is unchecked. Where two metals' barriers were calculated to differ by 0.65 eV or more, the measured difference was typically a third of that, so a ranking of metals is the calculation's, and may not hold in real contacts. The 25 electron barriers that were calculated at 0.6 eV or less, with 1.5 eV or more for holes, were 0.5 eV too low on average. About a fifth of the library was added after this comparison: most of its magnets, ordered alloys and semimetals, every crystal of over 24 atoms, and those with Pr, Nd or a noble gas. Eleven electron barriers with those metals, seven of them Cr's, were then 0.77 eV off, or 0.43 without Cr on BN, which was 2.2 eV too low. Three more were stopped unfinished.", "properties": {"electron barrier": {"bar": "missed, with an error in a change of substrate of 0.63 eV, against a bar of 0.40 and 1.31 for predicting no change", "least_change_taken_as_resolved": "0.65 eV"}, "hole barrier": {"bar": "missed, with an error in a change of substrate of 0.80 eV, against a bar of 0.40 and 1.71 for predicting no change", "least_change_taken_as_resolved": "0.8 eV"}}, "failed": {"a barrier's change between two metals on one substrate": "an error of 0.44 eV, against a bar of 0.40 and 0.38 for predicting no change", "work of separation": "an error in a change of 1.04 J/m², against a bar of 0.45 and 0.54 for predicting no change"}}, "known_limit": "Against measurements of liquid metals on crystals with a gap, this method's works of separation did worse than predicting no change. They are those of ideal, clean faces, and can be many times the measured ones, above all on diamond, SiC and nitrides. Our DFT code often warns that a k-mesh, which is shifted off Γ, lacks the crystal's symmetry. For 107 bulk crystals with that warning, the HSE06 gaps were within 0.1 eV of VASP's. Its effect on the slabs is untested.", "warnings": ["Nothing tests how far the two crystals would react in time, or whether this interface could be grown. Other faces, endings or oxygen contents can give very different values."], "caution": "Some of these results are doubtful; see the notes after them.", "substrate": {"formula": "CaPtO3", "space_group": "Cmcm", "lattice_lengths_A": [3.142, 9.849, 7.357], "face": "(110)", "cells_in_the_ending": 1, "outer_planes_before_relaxing": "O₂, Ca at 0.4 Å, Pt₂O at 1.0 Å, O at 1.4 Å", "on_the_relaxed_bare_face": "each element's outermost atom lies at a depth of 0.0 Å for O, 0.4 Å for Ca and 1.1 Å for Pt", "hse06_gap_eV": 3.11, "r2scan_rvv10_gap_without_spin_orbit_coupling_eV": 1.64, "spin_orbit_coupling_included": true, "bare_ionisation_energy_eV": 6.28, "bare_electron_affinity_eV": 3.17}, "film": {"formula": "FeNi3", "space_group": "Pm-3m", "lattice_lengths_A": [3.505, 3.505, 3.505], "face": "(110)", "cells_in_the_ending": 1, "outer_planes_before_relaxing": "FeNi, Ni₂ at 1.2 Å, FeNi at 2.5 Å", "on_the_relaxed_bare_face": "each element's outermost atom lies at a depth of 0.0 Å for Fe and 0.0 Å for Ni", "note": "The lattice lengths are the unstrained crystal's, and the bare levels the strained film's.", "bare_work_function_eV": 4.14}, "fit": "2 cells of FeNi₃(110) on 1 of CaPtO₃(110), with [1-10] along [1-10], in 38.0 Å² and 120 atoms; the film is strained by +5.0% and +4.3% in the plane and −5.1% along its normal", "values": {"electron_barrier_eV": 2.12, "hole_barrier_eV": 0.99, "work_of_separation_J_per_m2": 3.38, "shortest_distance_across_A": 1.82, "interface_dipole_eV": -1.15}, "standard_errors": {"work_of_separation_J_per_m2": 0.07, "electron_barrier_eV": 0.02, "hole_barrier_eV": 0.02, "interface_dipole_eV": 0.25, "shortest_distance_across_A": 0.02}, "definitions": {"electron_barrier_eV": "The substrate's conduction edge less the Fermi level.", "hole_barrier_eV": "The Fermi level less the substrate's valence edge.", "work_of_separation_J_per_m2": "The energy to part the interface into two relaxed slabs, with the film still strained.", "shortest_distance_across_A": "The shortest distance between an atom of the substrate and one of the film.", "interface_dipole_eV": "How far joining raises the film's levels against the substrate's, from where a common vacuum level puts them.", "standard_errors": "Rough allowances for tied endings, a field in a slab, charge in r²SCAN's bands or a semimetal's gap on the k-mesh. They aren't statistical, and leave out the method's own error."}, "search": ["the learned potential PET-MAD, with D3's dispersion, relaxed 32 placings of 4 pairs of endings, and has a work of separation of 4.30 J/m² for this one", "CaPtO₃ ends, before relaxing and in one cell of its face, in O₂, Ca at 0.4 Å, Pt₂O at 1.0 Å, O at 1.4 Å", "FeNi₃ ends, before relaxing and in one cell of its face, in FeNi, Ni₂ at 1.2 Å, FeNi at 2.5 Å", "the potential has no spin, and was given Cr in place of Fe", "in the search, ferromagnetic FeNi₃ kept its bulk's structure throughout"], "other_endings": ["in the same DFT with CaPtO₃ ending in O, O at 0.8 Å, Ca at 1.1 Å, Pt₂O at 1.8 Å (the cut goes through a plane of O₂, and leaves it partly filled, with O), which ranks 0.03 J/m² behind: electron barrier 2.16 eV, hole barrier 0.95 eV, dipole −1.66 eV and work of separation 3.52 J/m², with a bare ionisation energy of 6.75 eV for CaPtO₃ and Fe–O nearest across (its joined cell's furthest atom, of Ni, moved 1.37 Å; less sure, for a field in a slab, states deep in a bare slab's gap and a rearranged joined cell)", "in the same DFT with FeNi₃ ending in Ni₂, FeNi at 1.2 Å, Ni₂ at 2.5 Å, which ranks 0.37 J/m² behind: electron barrier 2.14 eV, hole barrier 0.96 eV, dipole −1.03 eV and work of separation 3.07 J/m², with a bare work function of 4.29 eV for FeNi₃ and Ni–O nearest across (its joined cell's furthest atom, of Ni, moved 0.59 Å; less sure, for states deep in a bare slab's gap)", "another pair of endings ties with the first, in this ranking or in the potential's alone, so its values could have come first"], "bonding": "shortest distance across 1.82 Å (Fe–O, the film's atom first); contacts within 1.17 times their covalent radii and 0.7 Å of both atoms' shortest: Fe–O 5.3 per nm² at 1.82–1.83 Å, Ni–O 7.9 per nm² at 2.12–2.19 Å, Ni–Pt 5.3 per nm² at 2.61–2.66 Å, Ni–Ca 2.6 per nm² at 3.19 Å", "structure": {"cell_A": [[5.169, 0.0, 0.0], [0.0, 7.357, 0.0], [0.0, 0.0, 50.4]], "symbols": "O O Ca O Pt Pt O Ca O O O O Ca O Pt Pt O Ca O O O O Ca O Pt Pt O Ca O O O O Ca O Pt Pt O Ca O O O O Ca O Pt Pt O Ca O O O O Ca O Pt Pt O Ca O O O O Ca O Pt Pt O Ca O O O O Ca O Pt Pt O Ca O O Ni Ni Fe Ni Ni Ni Fe Ni Ni Ni Fe Ni Ni Ni Fe Ni Ni Ni Fe Ni Ni Ni Fe Ni Ni Ni Fe Ni Ni Ni Fe Ni Ni Ni Fe Ni Ni Ni Fe Ni", "substrate_atoms": 80, "positions_from_the_learned_potential_A": [[3.3, 7.21, 7.58], [3.29, 3.85, 7.58], [4.43, 1.85, 8.01], [1.18, 5.52, 8.3], [1.82, 3.72, 8.76], [1.82, 7.33, 8.76], [2.48, 1.85, 9.06], [4.24, 5.53, 9.03], [5.12, 0.32, 9.8], [5.12, 3.36, 9.8], [2.25, 7.06, 10.68], [2.25, 3.98, 10.68], [3.47, 1.84, 11.04], [4.98, 5.52, 11.36], [0.56, 3.68, 11.72], [0.56, 7.36, 11.72], [1.33, 1.84, 11.99], [2.97, 5.52, 12.41], [4.04, 0.35, 12.83], [4.04, 3.33, 12.83], [1.29, 7.01, 13.61], [1.29, 4.03, 13.61], [2.44, 1.84, 13.97], [4.0, 5.52, 14.47], [4.77, 3.68, 14.72], [4.77, 0.0, 14.72], [0.38, 1.84, 14.97], [1.94, 5.52, 15.46], [3.09, 0.35, 15.83], [3.09, 3.33, 15.83], [0.34, 7.01, 16.6], [0.34, 4.03, 16.6], [1.49, 1.84, 16.97], [3.04, 5.52, 17.46], [3.82, 3.68, 17.71], [3.82, 0.0, 17.71], [4.6, 1.84, 17.96], [0.99, 5.52, 18.45], [2.13, 0.35, 18.82], [2.13, 3.33, 18.82], [4.55, 7.01, 19.59], [4.55, 4.03, 19.59], [0.53, 1.84, 19.96], [2.09, 5.52, 20.45], [2.86, 3.68, 20.7], [2.86, 0.0, 20.7], [3.64, 1.84, 20.95], [0.03, 5.52, 21.45], [1.18, 0.35, 21.81], [1.18, 3.33, 21.81], [3.6, 7.01, 22.59], [3.6, 4.03, 22.59], [4.74, 1.84, 22.95], [1.13, 5.52, 23.45], [1.91, 3.68, 23.7], [1.91, 0.0, 23.7], [2.69, 1.84, 23.95], [4.24, 5.52, 24.44], [0.22, 0.35, 24.81], [0.22, 3.33, 24.81], [2.64, 7.01, 25.57], [2.64, 4.02, 25.57], [3.77, 1.84, 25.96], [0.2, 5.52, 26.41], [0.94, 3.67, 26.69], [0.94, 0.0, 26.69], [1.69, 1.84, 26.94], [3.35, 5.52, 27.4], [4.4, 0.34, 27.72], [4.4, 3.34, 27.72], [1.66, 7.04, 28.59], [1.66, 4.0, 28.59], [2.76, 1.84, 28.95], [4.45, 5.51, 29.48], [0.04, 3.66, 29.79], [0.04, 0.02, 29.79], [0.82, 1.84, 30.13], [2.3, 5.52, 30.22], [3.4, 0.31, 30.71], [3.39, 3.37, 30.71], [2.8, 5.52, 42.82], [0.22, 5.52, 42.82], [4.09, 3.68, 41.64], [1.51, 3.68, 41.64], [0.22, 5.52, 40.46], [2.8, 5.52, 40.46], [1.51, 3.68, 39.29], [4.09, 3.68, 39.29], [2.8, 5.52, 38.11], [0.22, 5.52, 38.11], [4.09, 3.68, 36.94], [1.51, 3.68, 36.94], [0.22, 5.52, 35.76], [2.8, 5.52, 35.76], [1.51, 3.68, 34.58], [4.09, 3.68, 34.58], [2.8, 5.52, 33.41], [0.22, 5.52, 33.41], [4.09, 3.68, 32.23], [1.51, 3.68, 32.23], [2.8, 1.84, 42.82], [0.22, 1.84, 42.82], [4.09, 0.0, 41.64], [1.51, 0.0, 41.64], [0.22, 1.84, 40.46], [2.8, 1.84, 40.46], [1.51, 0.0, 39.29], [4.09, 0.0, 39.29], [2.8, 1.84, 38.11], [0.22, 1.84, 38.11], [4.09, 0.0, 36.94], [1.51, 0.0, 36.94], [0.22, 1.84, 35.76], [2.8, 1.84, 35.76], [1.51, 0.0, 34.58], [4.09, 0.0, 34.58], [2.8, 1.84, 33.41], [0.22, 1.84, 33.41], [4.09, 0.0, 32.23], [1.51, 0.0, 32.23]], "relaxed_positions_A": [[3.3, 7.21, 7.58], [3.29, 3.85, 7.58], [4.43, 1.85, 8.01], [1.18, 5.52, 8.3], [1.82, 3.72, 8.76], [1.82, 7.33, 8.76], [2.48, 1.85, 9.06], [4.24, 5.53, 9.03], [5.12, 0.32, 9.8], [5.12, 3.36, 9.8], [2.25, 7.06, 10.68], [2.25, 3.98, 10.68], [3.47, 1.84, 11.04], [4.98, 5.52, 11.36], [0.56, 3.68, 11.72], [0.56, 7.36, 11.72], [1.33, 1.84, 11.99], [2.97, 5.52, 12.41], [4.04, 0.35, 12.83], [4.04, 3.33, 12.83], [1.29, 7.01, 13.61], [1.29, 4.03, 13.61], [2.44, 1.84, 13.97], [4.0, 5.52, 14.47], [4.77, 3.68, 14.72], [4.77, 0.0, 14.72], [0.38, 1.84, 14.97], [1.94, 5.52, 15.46], [3.09, 0.35, 15.83], [3.09, 3.33, 15.83], [0.34, 7.01, 16.6], [0.34, 4.03, 16.6], [1.49, 1.84, 16.97], [3.04, 5.52, 17.46], [3.82, 3.68, 17.71], [3.82, 0.0, 17.71], [4.6, 1.84, 17.96], [0.99, 5.52, 18.45], [2.13, 0.35, 18.82], [2.13, 3.33, 18.82], [4.55, 7.01, 19.59], [4.55, 4.03, 19.59], [0.53, 1.84, 19.96], [2.09, 5.52, 20.45], [2.86, 3.68, 20.7], [2.86, 0.0, 20.7], [3.64, 1.84, 20.95], [0.03, 5.52, 21.45], [1.18, 0.35, 21.81], [1.18, 3.33, 21.81], [3.6, 7.01, 22.59], [3.6, 4.03, 22.59], [4.74, 1.84, 22.95], [1.13, 5.52, 23.45], [1.91, 3.68, 23.7], [1.91, 0.0, 23.7], [2.69, 1.84, 23.95], [4.24, 5.52, 24.44], [0.22, 0.35, 24.81], [0.22, 3.33, 24.81], [2.63, 7.01, 25.57], [2.63, 4.03, 25.57], [3.75, 1.84, 25.95], [0.18, 5.51, 26.41], [0.93, 3.67, 26.69], [0.93, -0.0, 26.68], [1.69, 1.83, 26.98], [3.32, 5.51, 27.36], [4.38, 0.34, 27.7], [4.39, 3.32, 27.71], [1.67, 7.03, 28.58], [1.67, 4.0, 28.59], [2.83, 1.84, 28.94], [4.46, 5.51, 29.39], [0.05, 3.69, 29.78], [0.05, -0.02, 29.76], [0.87, 1.82, 30.26], [2.35, 5.53, 30.24], [3.37, 0.28, 30.71], [3.37, 3.41, 30.73], [2.89, 5.53, 42.93], [0.31, 5.53, 42.93], [4.19, 3.69, 41.75], [1.6, 3.69, 41.75], [0.31, 5.53, 40.58], [2.89, 5.53, 40.58], [1.6, 3.69, 39.4], [4.19, 3.69, 39.4], [2.89, 5.53, 38.23], [0.31, 5.53, 38.23], [4.19, 3.7, 37.01], [1.6, 3.69, 36.97], [0.34, 5.53, 35.78], [2.88, 5.53, 35.8], [1.63, 3.71, 34.47], [4.21, 3.72, 34.63], [2.97, 5.53, 33.37], [0.36, 5.53, 33.3], [4.27, 3.66, 32.3], [1.57, 3.25, 31.92], [2.89, 1.85, 42.93], [0.31, 1.85, 42.93], [4.19, 0.01, 41.75], [1.6, 0.01, 41.75], [0.31, 1.85, 40.58], [2.89, 1.85, 40.58], [1.6, 0.01, 39.4], [4.19, 0.01, 39.4], [2.89, 1.85, 38.23], [0.31, 1.85, 38.23], [4.19, 0.01, 37.01], [1.6, 0.02, 36.97], [0.31, 1.85, 35.83], [2.91, 1.85, 35.82], [1.63, -0.0, 34.45], [4.22, -0.02, 34.62], [2.94, 1.86, 33.45], [0.3, 1.86, 33.46], [4.25, 0.05, 32.29], [1.52, 0.56, 31.83]], "largest_force_eV_per_A": 0.039}, "notes_on_the_results": {"warnings": ["Alone, the slab of CaPtO₃ has states deep in its gap, as a face that isn't fully reconstructed does. Its bare levels, the dipole and the work may therefore be far from a real surface's, and so may the line-up where the crystals hardly bond."]}, "run_times": ["structure search with the learned potential PET-MAD and D3 (120 atoms): 312 s on 16 vCPUs (Intel Xeon).", "r²SCAN+rVV10 potentials and edges of a bulk crystal in our DFT code (10 atoms): 5 s on 16 vCPUs (AMD EPYC).", "HSE06 band edges of a bulk crystal in our DFT code (10 atoms): 6 s on 16 vCPUs (AMD EPYC).", "r²SCAN+rVV10 relaxation of a slab in our DFT code, 8 runs (40 to 120 atoms): 106 to 4,002 s each on 16 vCPUs (AMD EPYC, Intel Xeon).", "r²SCAN+rVV10 single point of a slab in our DFT code, 3 runs (120 atoms): 421 to 940 s each on 60 vCPUs (AMD EPYC, Intel Xeon).", "r²SCAN+rVV10 single point of a slab in our DFT code, 4 runs (40 to 80 atoms): 77 to 107 s each on 16 vCPUs (AMD EPYC)."]}